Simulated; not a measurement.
{"series": "Local modes of Al on a site of Si paired with another defect, in hafnon, HfSiO₄", "what_changes": "the partner, with the pair's charge", "about": "These values are gathered from the members' own records, and the series may have further members that aren't given here. A pair of members is compared in the methods that have both. The methods disagree on it if two put it in opposite orders, each by more than any stated margin, and it's otherwise too close to tell if one is within that margin. Signs are counted likewise. A percentage is null where the mean size is within the margin. Agreement between methods doesn't show that they're right.", "quantities": [{"quantity": "the harmonic wavenumber of the highest local vibrational mode of the defect's light atoms and their neighbours, in cm⁻¹", "methods_and_checks": ["Plane-wave PAW DFT in VASP, by finite displacements, in cells of 64 to 224 sites. Each method relaxes the defect itself, on one fixed lattice. A mode counts as local only outside the host's phonon bands, so a defect with none may still vibrate faster than one whose mode lies in a gap between them. Another method's value is for the mode that is highest in r²SCAN, though it may not be that method's own highest. It's r²SCAN's value times their ratio, which may be from a smaller cell or fewer k-points. A small v is a vacancy. For modes of heavier atoms, r²SCAN passed a check against 45 measured lines in semiconductors, with none in an oxide. It found no mode for one. Its harmonic values of the rest were 2.0% off on average and 9% at worst, and its changes between defects in one host were 8% off, with the right sign in 269 of the 270 that were over 3%. HSE06 was about 2% off, and PBEsol and RPBE 3 to 4% too low."], "members": [{"member": "Al_Si–v_O(+1)", "note": "In r²SCAN it lies in the gap between the host's phonon bands, from 681 to 877 cm⁻¹. The light atom with the largest share is Al (20%), which is nearest to O at 1.70 Å and O at 1.71 Å.", "r²SCAN": 851.0, "HSE06": 848.0, "RPBE": 838.0}, {"member": "Al_Si–v_O(0)", "note": "In r²SCAN it lies in the gap between the host's phonon bands, from 681 to 877 cm⁻¹. The light atom with the largest share is Al (21%), which is nearest to O at 1.72 Å and O at 1.72 Å.", "r²SCAN": 835.0, "HSE06": 831.0, "PBEsol": 818.0, "RPBE": 827.0}, {"member": "Al_Si–F_O(0)", "note": "In r²SCAN it lies in the gap between the host's phonon bands, from 571 to 601 cm⁻¹, but so near them that the longest longitudinal optical waves, which the cell lacks, may reach it. The light atom with the largest share is Al (16%), which is nearest to O at 1.70 Å and O at 1.70 Å.", "r²SCAN": 585.0, "HSE06": 584.0, "PBEsol": 567.0, "RPBE": 575.0}, {"member": "Al_Si–Al_Si(0)", "note": "In r²SCAN no such mode was found."}, {"member": "Al_Si–Si_Hf(-2)", "note": "In r²SCAN it lies in the gap between the host's phonon bands, from 681 to 877 cm⁻¹. The light atom with the largest share is Al (21%), which is nearest to O at 1.72 Å and O at 1.72 Å.", "r²SCAN": 832.0, "HSE06": 821.0, "PBEsol": 812.0, "RPBE": 827.0}, {"member": "Al_Si–Ti_Hf(-1)", "note": "In r²SCAN it lies in the gap between the host's phonon bands, from 681 to 877 cm⁻¹. The light atom with the largest share is Al (20%), which is nearest to O at 1.73 Å and O at 1.73 Å.", "r²SCAN": 830.0, "HSE06": 820.0, "PBEsol": 815.0, "RPBE": 831.0}], "agreement": {"margin": 10.0, "all methods": {"on_each_member's_sign": {"agree": 5, "disagree": 0}, "on_each_pair's_order": {"agree": 6, "disagree": 0, "too_close_to_tell": 4}}, "HSE06 against r²SCAN": {"on_each_member's_sign": {"agree": 5, "disagree": 0}, "on_each_pair's_order": {"agree": 7, "disagree": 0, "too_close_to_tell": 3}, "mean_difference": -5.8, "mean_absolute_difference_as_percent_of_the_mean_size": 0.7, "mean_absolute_difference_in_changes_between_members_as_percent_of_their_mean_size": 5.0}, "RPBE against r²SCAN": {"on_each_member's_sign": {"agree": 5, "disagree": 0}, "on_each_pair's_order": {"agree": 6, "disagree": 0, "too_close_to_tell": 4}, "mean_difference": -7.0, "mean_absolute_difference_as_percent_of_the_mean_size": 0.9, "mean_absolute_difference_in_changes_between_members_as_percent_of_their_mean_size": 6.1}, "PBEsol against r²SCAN": {"on_each_member's_sign": {"agree": 4, "disagree": 0}, "on_each_pair's_order": {"agree": 3, "disagree": 0, "too_close_to_tell": 3}, "mean_difference": -17.5, "mean_absolute_difference_as_percent_of_the_mean_size": 2.3, "mean_absolute_difference_in_changes_between_members_as_percent_of_their_mean_size": 2.1}}}]}